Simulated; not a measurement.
{"series": "The (100) films of ScAl (CsCl type) with both faces ending in Al", "what_changes": "the thickness", "about": "These values are gathered from the members' own records, and the series may have further members that aren't given here. A pair of members is compared in the methods that have both. The methods disagree on it if two put it in opposite orders, each by more than any stated margin, and it's otherwise too close to tell if one is within that margin. Signs are counted likewise. A percentage is null where the mean size is within the margin. Agreement between methods doesn't show that they're right.", "quantities": [{"quantity": "the ballistic conductance per area along [010], in 1/(fΩ m²)", "methods_and_checks": ["Plane-wave DFT in VASP, for perfect, free-standing cuts through the crystal, relaxed in r²SCAN in their shortest repeat, and scaled to each other method's lattice. Sizes are nominal. The ballistic conductance counts the open channels at 300 K, and isn't a resistivity. It hasn't been checked against measurements."], "members": [{"member": "0.51 nm, of Al2Sc", "note": "In r²SCAN two starts ended in different states of the spins. ", "r²SCAN": 0.668, "PBEsol": 0.686, "RPBE": 0.688}, {"member": "0.84 nm, of Al3Sc2", "r²SCAN": 0.435, "PBEsol": 0.45, "RPBE": 0.446}, {"member": "1.18 nm, of Al4Sc3", "r²SCAN": 0.353, "PBEsol": 0.362, "RPBE": 0.36}, {"member": "1.86 nm, of Al6Sc5", "r²SCAN": 0.389, "PBEsol": 0.39, "RPBE": 0.397}, {"member": "2.87 nm, of Al9Sc8", "r²SCAN": 0.36, "PBEsol": 0.363, "RPBE": 0.377}], "agreement": {"margin": 0.01, "all methods": {"on_each_member's_sign": {"agree": 5, "disagree": 0}, "on_each_pair's_order": {"agree": 9, "disagree": 0, "too_close_to_tell": 1}}, "PBEsol against r²SCAN": {"on_each_member's_sign": {"agree": 5, "disagree": 0}, "on_each_pair's_order": {"agree": 9, "disagree": 0, "too_close_to_tell": 1}, "mean_difference": 0.0092, "mean_absolute_difference_as_percent_of_the_mean_size": 2.1, "mean_absolute_difference_in_changes_between_members_as_percent_of_their_mean_size": 6.5}, "RPBE against r²SCAN": {"on_each_member's_sign": {"agree": 5, "disagree": 0}, "on_each_pair's_order": {"agree": 9, "disagree": 0, "too_close_to_tell": 1}, "mean_difference": 0.0126, "mean_absolute_difference_as_percent_of_the_mean_size": 2.9, "mean_absolute_difference_in_changes_between_members_as_percent_of_their_mean_size": 5.0}}}, {"quantity": "the ballistic conductance per area along [011], in 1/(fΩ m²)", "methods_and_checks": ["Plane-wave DFT in VASP, for perfect, free-standing cuts through the crystal, relaxed in r²SCAN in their shortest repeat, and scaled to each other method's lattice. Sizes are nominal. The ballistic conductance counts the open channels at 300 K, and isn't a resistivity. It hasn't been checked against measurements."], "members": [{"member": "0.51 nm, of Al2Sc", "note": "In r²SCAN two starts ended in different states of the spins. ", "r²SCAN": 0.802, "PBEsol": 0.821, "RPBE": 0.822}, {"member": "0.84 nm, of Al3Sc2", "r²SCAN": 0.501, "PBEsol": 0.516, "RPBE": 0.513}, {"member": "1.18 nm, of Al4Sc3", "r²SCAN": 0.393, "PBEsol": 0.404, "RPBE": 0.401}, {"member": "1.86 nm, of Al6Sc5", "r²SCAN": 0.422, "PBEsol": 0.425, "RPBE": 0.431}, {"member": "2.87 nm, of Al9Sc8", "r²SCAN": 0.382, "PBEsol": 0.388, "RPBE": 0.398}], "agreement": {"margin": 0.01, "all methods": {"on_each_member's_sign": {"agree": 5, "disagree": 0}, "on_each_pair's_order": {"agree": 9, "disagree": 0, "too_close_to_tell": 1}}, "PBEsol against r²SCAN": {"on_each_member's_sign": {"agree": 5, "disagree": 0}, "on_each_pair's_order": {"agree": 10, "disagree": 0}, "mean_difference": 0.0108, "mean_absolute_difference_as_percent_of_the_mean_size": 2.2, "mean_absolute_difference_in_changes_between_members_as_percent_of_their_mean_size": 4.3}, "RPBE against r²SCAN": {"on_each_member's_sign": {"agree": 5, "disagree": 0}, "on_each_pair's_order": {"agree": 9, "disagree": 0, "too_close_to_tell": 1}, "mean_difference": 0.013, "mean_absolute_difference_as_percent_of_the_mean_size": 2.6, "mean_absolute_difference_in_changes_between_members_as_percent_of_their_mean_size": 3.3}}}, {"quantity": "the excess energy over the bulk and any surplus element, for the nominal surface, as a mean of both faces, in J/m²", "methods_and_checks": ["Plane-wave DFT in VASP, for perfect, free-standing cuts through the crystal, relaxed in r²SCAN in their shortest repeat, and scaled to each other method's lattice. Sizes are nominal. The ballistic conductance counts the open channels at 300 K, and isn't a resistivity. It hasn't been checked against measurements."], "members": [{"member": "0.51 nm, of Al2Sc", "note": "In r²SCAN two starts ended in different states of the spins. ", "r²SCAN": 1.33, "PBEsol": 1.36, "RPBE": 1.14}, {"member": "0.84 nm, of Al3Sc2", "r²SCAN": 1.23, "PBEsol": 1.27, "RPBE": 1.04}, {"member": "1.18 nm, of Al4Sc3", "r²SCAN": 1.21, "PBEsol": 1.26, "RPBE": 1.03}, {"member": "1.86 nm, of Al6Sc5", "r²SCAN": 1.22, "PBEsol": 1.27, "RPBE": 1.04}, {"member": "2.87 nm, of Al9Sc8", "r²SCAN": 1.22, "PBEsol": 1.27, "RPBE": 1.04}], "agreement": {"margin": 0.03, "all methods": {"on_each_member's_sign": {"agree": 5, "disagree": 0}, "on_each_pair's_order": {"agree": 4, "disagree": 0, "too_close_to_tell": 6}}, "PBEsol against r²SCAN": {"on_each_member's_sign": {"agree": 5, "disagree": 0}, "on_each_pair's_order": {"agree": 4, "disagree": 0, "too_close_to_tell": 6}, "mean_difference": 0.044, "mean_absolute_difference_as_percent_of_the_mean_size": 3.5, "mean_absolute_difference_in_changes_between_members_as_percent_of_their_mean_size": 20.0}, "RPBE against r²SCAN": {"on_each_member's_sign": {"agree": 5, "disagree": 0}, "on_each_pair's_order": {"agree": 4, "disagree": 0, "too_close_to_tell": 6}, "mean_difference": -0.184, "mean_absolute_difference_as_percent_of_the_mean_size": 14.8, "mean_absolute_difference_in_changes_between_members_as_percent_of_their_mean_size": 12.0}}}]}